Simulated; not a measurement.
{"formula": "K3LaSb2O6", "space_group": "P-3m1", "property": "elastic stiffness", "method": {"name": "r²SCAN, from the stresses under strains of about 1% with the atoms relaxed, at 0 K", "program": "dft", "known_error": "In our tests of r²SCAN on semiconductors and insulators without moments, the bulk modulus was typically 6% from the measured one (167 crystals), and the shear modulus 4%, mostly too high (57)."}, "notes": ["The constants are the independent ones, in Voigt's notation, with x along a and y in the plane of a and b.", "The first three moduli are a polycrystal's, as Hill's means of Reuss's and Voigt's bounds, and they give the sound speeds and the Debye temperature. The hydrostatic bulk modulus is a single crystal's, in the limit of zero pressure. The minimum conductivity is Cahill's estimate of what vibrations alone would carry in the same solid fully disordered, at high temperature, and isn't the crystal's.", "An elastically stable crystal can still have unstable vibrations.", "The values leave out spin–orbit coupling.", "The remaining notes are on the crystal's structure and ground state.", "The gap in r²SCAN is typically 20 to 30% too narrow, by our tests."], "structure": {"cell": {"a": 6.216, "c": 7.171}, "sites": [["K", "1a", 0, 0, 0], ["K", "2d", "1/3", "2/3", 0.3594], ["La", "1b", 0, 0, 0.5], ["Sb", "2d", "1/3", "2/3", 0.8343], ["O", "6i", 0.1773, 0.8227, 0.7005]], "relaxed_in": "r²SCAN", "starting_structure": "a guess, made by putting other elements into another crystal's structure, and relaxing or resizing it with learned potentials"}, "values": {"bulk_modulus_GPa": 39.5, "shear_modulus_GPa": 21.5, "young_modulus_GPa": 54.6, "poisson_ratio": 0.27, "elastically_stable": true, "elastic_constants_GPa": {"C11": 90.7, "C12": 35.6, "C13": 14.8, "C33": 58.8, "C44": 14.5, "C14": -2.9}, "density_g_per_cm3": 4.12, "hydrostatic_bulk_modulus_GPa": 37.8, "bulk_modulus_bounds_GPa": [37.8, 41.2], "shear_modulus_bounds_GPa": [20.0, 23.0], "universal_anisotropy_index": 0.83, "bulk_over_shear_modulus": 1.84, "young_moduli_along_x_y_z_GPa": [74.2, 74.2, 55.3], "linear_compressibilities_along_x_y_z_per_TPa": [6.3, 6.3, 13.8], "longitudinal_sound_speed_km_per_s": 4.07, "transverse_sound_speed_km_per_s": 2.28, "mean_sound_speed_km_per_s": 2.54, "debye_temperature_K": 279, "minimum_lattice_thermal_conductivity_W_per_m_K": 0.65}, "ground_state": {"method": "r²SCAN", "program": "dft", "energy_above_hull_meV_per_atom": 0, "magnetic_order": "none"}, "run_times": {"this_property": ["r²SCAN relaxation in a fixed cell for the elastic constants, 4 runs (12 atoms, 100 k-points, 6 steps): 6 to 23 s each on 16 vCPUs, summing to 62 s.", "r²SCAN relaxation in a fixed cell for the elastic constants (12 atoms, 100 k-points, 3 steps): 16 s on 4 vCPUs (Intel Xeon).", "Together these used 18 vCPU-minutes."]}}